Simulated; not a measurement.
{"property": "segregation of a dopant, solute or vacancy to a planar fault", "host": "Al3Sc", "host_structure": "L1₂", "fault": "coherent twin boundary on (1 1 1)", "guest": "Zr on a site of Sc", "series": ["Guests on sites of Sc at the coherent twin boundary on (1 1 1) in L1₂ Al3Sc"], "definition": "A segregation energy is that of the cell with the guest at a site, less that with it at the reference, 7.1 Å from the fault's middle. A negative one means that the fault binds the guest. The crystal is mirrored across the boundary.", "method": "r²SCAN, with plane waves and PAW, in a fixed periodic cell of 168 sites, in which the faults lie 16 Å apart and the guest 10.0 Å from its images. The learned potential PET-MAD, which knows no charge, relaxed 12 starts, with the guest or its neighbours pushed off each site. r²SCAN relaxed every atom, from each ideal site, keeping each start's symmetry. The plane waves faded out smoothly about a cutoff of 330 eV, with Gaussian smearing of 0.2 eV, and energies are taken to zero width. It was relaxed on 3×3×1 k-points, and its energy is on 7×7×2. The DFT code's search for lower electronic states ran on each final structure, on the coarser mesh, and included magnetic ones. PBEsol and RPBE repeated the main sites as single points on r²SCAN's structures, at 300 and 300 eV. The structures were scaled by 0.996 for PBEsol and 1.013 for RPBE, which brings the pure host to that functional's own volume. There is no spin–orbit coupling, and no vibration or temperature. Neighbours are listed out to 3.53 Å, or to 1.22 times the nearest one's distance if that is more.", "known_errors": "These segregation energies haven't been checked against measurements. Wider or longer cells, or denser k-meshes, moved the energies of ten substitutional solutes in nonmagnetic elemental metals by 0.005 eV (5%) on average, and at most by 0.02. Larger cells weren't tried in compounds. A search with three times the starts and no symmetry changed one of 13 cases drawn at random, none of them an interstitial, by over 0.01 eV. That was Ni in TiN, by 0.06, which can leave its site in several directions. A metal's expansion is an estimate, corrected by the finer mesh's stress and a guessed stiffness, and can differ by 0.05 Å from its relaxed structure's.", "doubts": ["Some of these results are doubtful; see the notes after them."], "segregation_energy_on_the_site_nearest_the_fault's_middle_eV": {"r2SCAN": 0.095, "PBEsol": 0.079, "RPBE": 0.072}, "agreement": "The methods agree on the sign. They span 0.023, or 28% of their mean size.", "lowest_site_near_the_fault": {"height_ang": -2.33, "segregation_energy_eV": {"r2SCAN": 0.04, "PBEsol": 0.036, "RPBE": 0.036}}, "sites": [{"height_ang": 0.0, "segregation_energy_eV": {"r2SCAN": 0.095, "PBEsol": 0.079, "RPBE": 0.072}, "r2SCAN": {"without_the_guest": {"neighbours_ang": "6 Al at 2.878, 6 Al at 2.891", "bader_charge_e": 1.27}, "neighbours_ang": "6 Al at 2.891, 6 Al at 2.901", "move_off_the_site_ang": 0.0, "bader_charge_e": 0.9, "segregation_on_the_coarser_mesh_eV": 0.077}}, {"height_ang": -2.33, "segregation_energy_eV": {"r2SCAN": 0.04, "PBEsol": 0.036, "RPBE": 0.036}, "r2SCAN": {"without_the_guest": {"neighbours_ang": "6 Al at 2.890, 3 Al at 2.898, 3 Al at 2.914", "bader_charge_e": 1.26}, "neighbours_ang": "9 Al at 2.897, 3 Al at 2.926", "move_off_the_site_ang": 0.01, "bader_charge_e": 0.84, "segregation_on_the_coarser_mesh_eV": 0.047}}, {"height_ang": -4.69, "segregation_energy_eV": {"r2SCAN": 0.024}, "r2SCAN": {"without_the_guest": {"neighbours_ang": "3 Al at 2.878, 6 Al at 2.890, 3 Al at 2.896", "bader_charge_e": 1.26}, "neighbours_ang": "3 Al at 2.887, 6 Al at 2.900, 3 Al at 2.905", "move_off_the_site_ang": 0.0, "bader_charge_e": 0.85, "segregation_on_the_coarser_mesh_eV": 0.019}}, {"height_ang": -7.06, "role": "the reference", "stands_at_eV": 0.0, "r2SCAN": {"without_the_guest": {"neighbours_ang": "9 Al at 2.889, 3 Al at 2.893", "bader_charge_e": 1.26}, "neighbours_ang": "12 Al at 2.899", "move_off_the_site_ang": 0.0, "bader_charge_e": 0.84}}], "change_in_the_fault's_energy_for_each_percent_of_those_sites_mJ_per_m2": {"about": "It's an estimate for dilute guests spread at random, with no segregation. One part sums the energies on the 3 atomic planes of Sc nearest the fault, and is uncertain by about 0.4, from the reference alone. The other is from the fault's own stress, as each per cent changes the lattice by −0.001%, taken as alike along all axes.", "r2SCAN": 1.0, "its_parts": {"from_the_sites": 1.0, "from_the_lattice": 0.0}}, "relaxation_volume_at_the_reference_from_the_cell's_pressure_r2SCAN_ang3": -0.2, "clean_fault_r2SCAN": {"energy_mJ_per_m2": 72.7, "expansion_along_the_normal_ang": -0.05, "volume_for_each_site_ang3": 17.02}, "perfect_crystal_r2SCAN": {"space_group": "Pm-3m (221)", "unstrained_cell_to_which_the_indices_refer": {"a_ang": 4.087, "b_ang": 4.087, "c_ang": 4.087, "alpha": 90.0, "beta": 90.0, "gamma": 90.0}, "bulk_modulus_at_fixed_shape_and_sites_GPa": 94}, "structures_r2SCAN": {"about": "The atoms are those nearest the guest, in Å from it, with z along the fault's normal.", "cell_ang": [[8.669, -5.005, 0.0], [0.0, 10.01, 0.0], [0.0, 0.0, 32.951]], "at_a_height_of_0.0_ang": ["Zr 0.000 0.000 0.000", "Al -1.450 -0.837 -2.356", "Al 0.000 1.674 -2.356", "Al 1.450 -0.837 -2.356", "Al 1.450 -0.837 2.356", "Al 0.000 1.674 2.356", "Al -1.450 -0.837 2.356", "Al 1.376 2.554 0.000", "Al 2.900 -0.086 0.000", "Al -1.524 -2.468 0.000", "Al 1.524 -2.468 0.000", "Al -2.900 -0.086 0.000", "Al -1.376 2.554 0.000", "Sc 2.886 1.666 -2.327", "Sc 2.886 1.666 2.327", "Sc 0.000 -3.332 -2.327", "Sc 0.000 -3.332 2.327", "Sc -2.886 1.666 -2.327", "Sc -2.886 1.666 2.327", "Al -4.267 -2.463 0.000", "Al 0.000 4.927 0.000", "Al 4.267 -2.463 0.000", "Al 1.441 0.832 -4.700", "Al 0.000 -1.664 -4.700", "Al -1.441 0.832 -4.700", "Al -1.441 0.832 4.700", "Al 0.000 -1.664 4.700", "Al 1.441 0.832 4.700", "Al -1.444 4.175 -2.347", "Al -1.444 4.175 2.347"], "at_the_reference": ["Zr 0.000 0.000 0.000", "Al -1.452 -0.838 -2.363", "Al 0.000 1.676 -2.363", "Al 1.452 -0.838 -2.363", "Al 1.449 0.836 2.368", "Al 0.000 -1.673 2.368", "Al -1.449 0.836 2.368", "Al 2.900 -0.001 0.002", "Al 1.449 2.512 0.002", "Al 1.451 -2.511 0.002", "Al -1.451 -2.511 0.002", "Al -1.449 2.512 0.002", "Al -2.900 -0.001 0.002", "Sc 2.887 1.667 -2.354", "Sc 0.000 -3.334 -2.354", "Sc -2.887 1.667 -2.354", "Sc -2.887 -1.667 2.369", "Sc 2.887 -1.667 2.369", "Sc 0.000 3.334 2.369", "Al -1.441 -0.832 4.716", "Al 0.000 1.664 4.716", "Al 1.441 -0.832 4.716", "Al 4.333 -0.839 -2.355", "Al -2.893 -3.333 -2.355", "Al -1.440 4.172 -2.355", "Al 1.440 4.172 -2.355", "Al 2.893 -3.333 -2.355", "Al -4.333 -0.839 -2.355", "Al -4.333 -2.502 0.002", "Al 0.000 5.004 0.002"]}, "notes_on_the_results": {"doubts": ["The two farthest sites differ by 0.024 eV, or 25% of the largest energy near the fault, so the reference is that uncertain."]}, "run_times": ["r²SCAN relaxation of the perfect crystal, in the DFT code (4 atoms): 14 s on 8 vCPUs (AMD EPYC).", "a search of a boundary's structures on the learned potential PET-MAD (56 atoms): 54 s on 16 vCPUs (AMD EPYC).", "r²SCAN relaxation of a fault, with single points of it and of the perfect crystal, in the DFT code (56 atoms): 358 s on 16 vCPUs (AMD EPYC).", "a search of a guest's sites and forms on the learned potential PET-MAD (168 atoms): 36 s on 16 vCPUs (Intel Xeon).", "r²SCAN runs of the wide cell without a guest, in the DFT code, 2 runs (168 atoms): 55 to 114 s each on 16 vCPUs (AMD EPYC, Intel Xeon 6975P-C).", "r²SCAN relaxation and single point of a guest at one site, in the DFT code, 4 runs (168 atoms): 216 to 490 s each on 32 vCPUs (AMD EPYC 9755, Intel Xeon).", "PBEsol search for the perfect crystal's volume, in the DFT code (4 atoms): 5 s on 8 vCPUs (AMD EPYC).", "PBEsol single points on r²SCAN's structures, in the DFT code, 3 runs (168 atoms): 299 to 441 s each on 16 vCPUs (Intel Xeon, Intel Xeon Platinum 8259CL).", "RPBE search for the perfect crystal's volume, in the DFT code (4 atoms): 6 s on 8 vCPUs (AMD EPYC).", "RPBE single points on r²SCAN's structures, in the DFT code, 3 runs (168 atoms): 275 to 284 s each on 16 vCPUs (Intel Xeon, Intel Xeon 6975P-C, Intel Xeon Platinum 8488C)."]}